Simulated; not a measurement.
{"series": "Ta clusters on monolayer 1T-PtSe₂", "what_changes": "the number of atoms", "about": "These values are gathered from the members' own records, and the series may have further members that aren't given here. A pair of members is compared in the methods that have both. The methods disagree on it if two put it in opposite orders, each by more than any stated margin, and it's otherwise too close to tell if one is within that margin. Signs are counted likewise. A percentage is null where the mean size is within the margin. Agreement between methods doesn't show that they're right.", "quantities": [{"quantity": "energy per atom over the bulk metal, in eV", "methods_and_checks": ["Slab DFT in our DFT code, on the lowest flat and heaped clusters that a search with learned potentials and DFT found. Each semilocal method relaxed those, and any hybrid's or VASP's values are single points. A positive binding is a gain. One that breaks or much stretches a bond of the slab counts as reacted, and is used only where no other was found, or where most clusters react. A cluster is heaped if an atom sits on top of others, or stands over 1.2 Å above one and clearly further from the slab, so an upright one counts. Any other is called flat, and can be tilted, puckered or even three-dimensional. Either may be a saddle. This method missed our own marks against measurements. In r²SCAN+rVV10, dimers' binding on metals had a median error of 47% (0.09 eV; always guessing the measured median gives 34%), too strong in 6 of 14, with the right sign in 10 of 11 changes over 0.1 eV. Lone atoms' binding, nearly all on metals, had a median error of 26% (0.53 eV; always guessing the measured median gives 15%), too strong in 21 of 26, with the right sign in 48 of 62 changes over 0.1 eV. Whether the flat cluster of six is the lower gave the observed wetting in 50 of 59 pairs, and wrongly said 'wets' in 9 and 'does not wet' in 0, while guessing that metals alone are wetted gets 50. No nitride, silica or passivated face was among these. The search can miss a form's lowest cluster, and the slab, its mesh or a sheet's cell can be too small. A search of twice the effort from another seed, on 25 random pairs whose surface mostly stays intact, ended over 0.1 eV lower for 8 of 129 structures and as much higher for 1 (by at most 1.2 eV, or 11% of that one's binding against free atoms). It found 6 forms that the first hadn't, and missed 3. With a denser mesh (and a metal one layer thicker) or a wider sheet, the binding per atom of 12 clusters of four against free atoms moved by at most 0.09 eV (2%). Heaped less flat moved by at most 0.11 eV (10% of its mean size), but for one case whose new search missed the lowest heap, by 2.0 eV."], "members": [{"member": "2 atoms", "note": "In HSE06+D3(BJ) and PBEsol a structure is from another search. The surface reacts, and a lower structure may well have been missed.", "r²SCAN+rVV10": 0.34, "PBEsol": 0.5, "rev-vdW-DF2": 0.36}, {"member": "3 atoms", "note": "In HSE06+D3(BJ) and PBEsol a structure is from another search. The surface reacts, and a lower structure may well have been missed.", "r²SCAN+rVV10": -0.23, "PBEsol": -0.07, "rev-vdW-DF2": -0.18}], "agreement": {"margin": 0.04, "all methods": {"on_each_member's_sign": {"agree": 2, "disagree": 0}, "on_each_pair's_order": {"agree": 1, "disagree": 0}}, "PBEsol against r²SCAN+rVV10": {"on_each_member's_sign": {"agree": 2, "disagree": 0}, "on_each_pair's_order": {"agree": 1, "disagree": 0}, "mean_difference": 0.16, "mean_absolute_difference_as_percent_of_the_mean_size": 56.1, "mean_absolute_difference_in_changes_between_members_as_percent_of_their_mean_size": 0.0}, "rev-vdW-DF2 against r²SCAN+rVV10": {"on_each_member's_sign": {"agree": 2, "disagree": 0}, "on_each_pair's_order": {"agree": 1, "disagree": 0}, "mean_difference": 0.035, "mean_absolute_difference_as_percent_of_the_mean_size": 12.3, "mean_absolute_difference_in_changes_between_members_as_percent_of_their_mean_size": 5.3}}}]}